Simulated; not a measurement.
{"formula": "La5Ru2Te2", "space_group": "Cmce", "property": "plasma frequency and Fermi velocity", "method": {"name": "r²SCAN+rVV10", "program": "The DFT code and BoltzTraP2 26.3.1", "known_error": "In our tests on 28 metals, its plasma frequencies missed the measured ones by 13% in the median and were mostly too high, most of all in the magnets Fe and FeSn, at 1.7 and 2.6 times the measured."}, "notes": ["BoltzTraP2 interpolated the bands from 9129 irreducible k-points. The sums over the Fermi surface are at 300 K, without spin–orbit coupling. The plasma frequency is Drude's, unscreened. All electrons are taken to have one mean free path λ, which isn't calculated. Correlations that make electrons heavier are left out.", "These are the figures of the magnetic order that is given, and can change much with that order."], "caution": "The crystal's structure or ground state is in some doubt; see the notes after the results.", "structure": {"cell": {"a": 16.222, "b": 8.059, "c": 8.032}, "sites": [["La", "4a", 0, 0, 0], ["La", "16g", 0.1161, 0.1629, 0.3381], ["Ru", "8f", 0, 0.1485, 0.6448], ["Te", "8d", 0.2078, 0, 0]], "relaxed_in": "r²SCAN+rVV10", "starting_structure": "a guess, made by putting other elements into a known structure and scaling its cell"}, "values": {"plasma_frequency_eV": 1.69, "rms_fermi_velocity_1e5_m_per_s": 2.0, "resistivity_times_mean_free_path_1e-16_ohm_m2": 38.9, "lowest_plasma_frequency_eV": 0.7, "highest_plasma_frequency_eV": 2.03, "resistivity_times_mean_free_path_along_best_axis_1e-16_ohm_m2": 26.6, "resistivity_times_mean_free_path_along_worst_axis_1e-16_ohm_m2": 171, "spin_polarisation_of_current_percent": -4}, "ground_state": {"method": "r²SCAN+rVV10", "program": "dft", "energy_above_hull_meV_per_atom": 63, "magnetic_order": "ferromagnetic", "kind_of_order_is_decided_in_this_method": false}, "notes_on_the_results": {"notes": ["The plasma frequency is 2.03 eV along c, 1.99 along b and 0.70 along a, with a root mean square of 1.69.", "The resistivity times λ is 26.6 × 10⁻¹⁶ Ω m² along c, 29.7 along b and 171 along a, with a harmonic mean of 38.9.", "The mean plasma frequency is 1.17 eV for the majority spin and 1.22 eV for the minority spin, which add in squares. In these sums the two spins have 0.41 and 0.39 states per eV and atom, with root-mean-square velocities of 1.92 and 2.08 × 10⁵ m/s. With one relaxation time, the current's spin polarisation is 4%, in favour of the minority spin.", "The remaining notes are on the crystal's structure and ground state.", "The magnetic order is undecided, since a rougher run with opposed spins, which are slight within the atomic spheres, ended near or below parallel spins and wasn't followed up. DFT often gives a metal weak moments that the real one lacks, so this one's may not be real."]}, "run_times": {"this_property": ["r²SCAN+rVV10 single point with band energies, 42 runs (18 atoms, 162 k-points, spin-polarised): from 2.0 min (bands at 32 k-points) to 7.9 min (bands at 457 k-points) on 16 vCPUs, summing to 3.0 h.", "BoltzTraP2, band interpolation and Boltzmann transport, 5 runs (18 atoms, 16 bands): from 4 s (32 irreducible k-points) to 10 s (1,205 irreducible k-points) on 4 vCPUs (AMD EPYC), summing to 26 s.", "BoltzTraP2, band interpolation and Boltzmann transport, 2 runs (18 atoms, 16 bands): 38 s (3,372 irreducible k-points) and 6.0 min (9,129 irreducible k-points) on 32 vCPUs.", "Together these used 52 vCPU-hours."]}}